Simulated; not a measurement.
{"formula": "SnAs2", "space_group": "Pbam", "property": "Bader charges", "method": {"name": "r²SCAN+rVV10, with Bader's analysis of the density", "program": "our DFT code", "known_error": "In our tests on over 100 crystals, our DFT code's and VASP's mean charges of an element differed by 0.01 e in the median, and by about 0.3 e at most, in perchlorates, where our DFT code's match a calculation with all the electrons."}, "notes": ["Sites are numbered by element in the order of the structure's list, and are given only where an element's atoms differ by 0.05 e or more.", "A Bader charge is not an oxidation state: in a salt it's usually smaller, and in an alloy it also counts how the atoms share the space.", "Our own script averages the atoms' charges, and gives any maximum of the density on a bond between two like atoms of a non-metal or metalloid to those atoms.", "The values leave out spin–orbit coupling."], "caution": "The crystal's structure or ground state is in some doubt; see the notes after the results.", "structure": {"cell": {"a": 10.668, "b": 15.559, "c": 3.919}, "sites": [["Sn", "4g", 0.0706, 0.1328, 0], ["Sn", "4h", 0.2165, 0.771, 0.5], ["As", "4g", 0.1246, 0.297, 0], ["As", "4g", 0.2196, 0.5413, 0], ["As", "4h", 0.0783, 0.9112, 0.5], ["As", "4h", 0.1091, 0.6131, 0.5]], "relaxed_in": "r²SCAN+rVV10", "starting_structure": "a guess, made by putting other elements into another crystal's structure, and relaxing or resizing it with learned potentials"}, "values": {"mean_charges_e": {"Sn": 0.7, "As": -0.35}, "charges_of_unlike_sites_e": {"As1": -0.54, "As2": -0.15, "As3": -0.56, "As4": -0.14}, "mean_basin_volumes_Å3": {"Sn": 23.4, "As": 28.9}}, "ground_state": {"method": "r²SCAN+rVV10", "program": "our DFT code", "energy_above_hull_meV_per_atom": 18, "magnetic_order": "none"}, "notes_on_the_results": {"notes": ["The remaining notes are on the crystal's structure and ground state.", "At its size, the gap in r²SCAN+rVV10 is typically 20 to 40% too narrow, by our tests, and can be under half the real one."]}, "run_times": {"this_property": ["Our DFT code, r²SCAN+rVV10 single point with Bader charges (24 atoms, 60 k-points): 44 s on 16 vCPUs (Intel Xeon)."]}}